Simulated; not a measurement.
{"property": "structure and energy of a dislocation's core", "host": "AlP", "host_structure": "zinc-blende", "dislocation": "90° Shockley partial", "burgers_vector": "1/6⟨112⟩, 2.24 Å long", "line": "⟨110⟩", "glide_plane": "{111}", "form": "glide set, with the single-period reconstruction", "series": "The 90° Shockley partial by host and by form, and the dislocations of AlP.", "cell": "A periodic cell of 288 atoms, 7.7 Å long along the line, has two straight dislocations of opposite sign, joined by a ribbon of intrinsic stacking fault. Each lies 19 Å from the nearest other, and the cell was strained to cancel its mean stress, except along the line. The two cores are chemically unlike, and can carry opposite charges, which shifts each one's electrostatic potential.", "method": "Plane-wave PAW DFT, at 0 K, with no vibrations or spin–orbit coupling. Every run has a cutoff of 330 eV (the middle of its fade, and below the program's default for many elements) and Gaussian smearing of 0.01 eV. r²SCAN relaxed the structures, at its own lattice. The values in HSE06 and a dielectric-dependent r²SCAN hybrid (13.6% exact exchange, which is 1/ε∞ in r²SCAN) are single points on those. Each supercell's energy follows the DFT code's search for lower electronic states, magnetic ones included. Forces are under 0.005 eV/Å on a 1×1×2 k-mesh that is shifted by a quarter step. The final energies and bands are on Γ-centred meshes, of 1×1×6 in r²SCAN, and 1×1×4 in HSE06 and the dielectric-dependent r²SCAN hybrid.", "search": "Classical potentials, fitted to other crystals of this sort or to this one, relaxed 708 starts from elasticity, some after heating. DFT relaxed 3 of their low or well-known forms. The learned potential PET-MAD then relaxed 320 random leaps from the lowest, and DFT relaxed 2 of its other forms. Only neutral, stoichiometric cells of this period were tried.", "definition": "Energies are for each Å of one dislocation, as the mean of the two. The excess is over the same atoms in the perfect crystal, and depends on this cell. The core's energy is that less the array's anisotropic elastic energy and the fault's, such that a lone dipole of width d along x has 2 E_core + 2 K ln(d/b) + γd. So it depends on the choice of b as the core's radius. The excess volume is the cell's over the crystal's for the same atoms, at the crystal's length along the line. Forms are compared by the core's energy, with r²SCAN's elastic and fault energies in every method.", "known_errors": "This kind of calculation missed its check against measurements. Only 4 of 11 HSE06 level depths were within a factor of 1.5 (median error 61%), and those of partials in CdTe, ZnSe and GaN, which charge each other in these cells, were 680–850% too deep. r²SCAN matched 9 of 11 imaged forms, no better than guessing, missing AlN's edge and GaN's mixed core. Two spacings in CdTe were 1% and 11% too wide. Energies and bond lengths are unchecked. For the lowest forms of 12 partials and Lomer dislocations, a cell with 1.8 times the atoms changed the core's energy by 0.005 eV/Å (2%) on average, and the array's HSE06 gap by 0.05 eV (5%). Split and metallic cores can change several times as much. In 19 random cases, twice as many leaps from another seed found a lower form twice, by up to 0.015 eV/Å (4%), and once missed the first search's, by 0.07 eV/Å (12%). In 58 tests of r²SCAN, PBEsol and RPBE on small cells, these settings gave forces within 0.5% of those at 600 eV with the default cores.", "doubts": ["Some of these results are doubtful; see the notes after them."], "excess_energy_eV_per_ang": {"r²SCAN": 0.734, "HSE06": 0.72, "dielectric-dependent r²SCAN hybrid": 0.752}, "agreement": "They span 0.032 eV/Å, or 4% of their mean size.", "in_r²SCAN": {"core_energy_eV_per_ang": 0.365, "elastic_energy_eV_per_ang": 0.354, "prefactor_K_eV_per_ang": 0.174, "fault_energy_mJ_per_m2": 22, "excess_volume_ang3_per_ang": -0.5, "crystal": {"lattice_ang": {"a": 5.478}, "stiffness_GPa": {"C11": 137, "C12": 67, "C44": 67}}}, "forms": {"energy_over_r²SCAN's_lowest_form_eV_per_ang": {"glide set, with the double-period reconstruction": {"r²SCAN": 0.0, "HSE06": 0.0, "dielectric-dependent r²SCAN hybrid": 0.0}, "glide set, with the single-period reconstruction": {"r²SCAN": 0.044, "HSE06": 0.046, "dielectric-dependent r²SCAN hybrid": 0.045}, "P core: glide set, unreconstructed; Al core: another bonding, which relaxed from the start 'glide set, unreconstructed'": {"r²SCAN": 0.067, "HSE06": 0.09, "dielectric-dependent r²SCAN hybrid": 0.079}}, "agreement": "No method puts another form more than 0.005 eV/Å below r²SCAN's lowest."}, "Kohn_Sham_levels": {"about": "In eV above the perfect crystal's valence edge, as the potential at the atoms farthest from the cores places it, and at the mesh's k-points. Each lowest_empty_level includes any fall that r²SCAN finds on a mesh with 3×3 points across the line, which catches valleys away from Γ. They include the shifts from the array's strain and its fault. Where has_gap is false, bands overlap or are partly filled. bands has up to four filled and four empty ones that reach into the gap (in a magnetic cell each is one spin's), each as its lowest and highest level, its filling, and at its end nearest mid-gap its shares within 2.3 bonds of the P core and the Al core (where an even spread gives 0.11).", "r²SCAN": {"crystal's_gap": 1.92, "highest_filled_level": 1.17, "lowest_empty_level": 1.16, "has_gap": false}, "HSE06": {"crystal's_gap": 2.28, "highest_filled_level": 1.24, "lowest_empty_level": 1.58, "has_gap": true, "bands": [[0.0, 0.19, 1.0, 0.02, 0.36], [0.0, 0.3, 1.0, 0.0, 0.58], [0.85, 1.11, 1.0, 0.0, 0.88], [1.11, 1.24, 1.0, 0.0, 0.84], [1.58, 2.18, 0.0, 0.87, 0.0], [2.16, 2.42, 0.0, 0.34, 0.02]]}, "dielectric-dependent r²SCAN hybrid": {"crystal's_gap": 2.58, "highest_filled_level": 1.27, "lowest_empty_level": 1.8, "has_gap": true}}, "structure_in_r²SCAN": {"about": "z is along the line, and y normal to {111}. The atoms nearest to a core are given as element, x, y and z in Å from its middle, and Löwdin charge in e (less the cell's mean). Atoms count as bonded within 1.2 times the crystal's bond, and like ones that share no unlike neighbour within 1.22 times their covalent radii's sum and 1.4 bonds (1.5 if both lack a neighbour). A core is named after the element of most of its oddly bonded atoms.", "cell_ang": [[18.93, -19.02, 0.02], [21.18, 19.02, 0.11], [0.0, 0.0, 7.75]], "P core": {"period_ang": 3.87, "in_7.75_ang_of_line": {"rings_of_3_4_5_or_7_atoms": {"5": 2, "7": 6}, "atoms_without_their_four_usual_neighbours": {"P bonded to 3 Al and 1 P": 4}}, "shortest_and_longest_bonds_ang": {"Al–P": [2.31, 2.49], "P–P": [2.27, 2.27]}, "least_and_greatest_bond_angle_deg": [97, 133], "least_and_greatest_Voronoi_volume_percent_over_the_crystal's": [-6.5, 5.1], "electron's_potential_energy_around_it_over_the_far_atoms'_eV": -0.28, "atoms": ["P -0.85 -0.25 5.23 -0.19", "P -0.85 -0.25 1.36 -0.19", "P 1.27 -0.25 0.54 -0.20", "P 1.27 -0.25 4.41 -0.20", "Al -1.86 0.77 3.40 0.38", "Al -1.86 0.77 7.27 0.38", "Al 2.30 0.76 2.37 0.39", "Al 2.30 0.76 6.24 0.39", "Al -1.36 -2.58 5.56 0.38", "Al -1.36 -2.58 1.68 0.38", "Al 1.75 -2.58 0.11 0.38", "Al 1.75 -2.58 3.98 0.38", "P -0.37 -3.42 3.65 -0.39", "P -0.37 -3.42 7.52 -0.39", "P -1.53 3.10 7.58 -0.39", "P -1.53 3.10 3.71 -0.39", "P 1.99 3.10 5.91 -0.39", "P 1.99 3.10 2.04 -0.39", "Al 0.78 3.86 0.06 0.40", "Al 0.78 3.86 3.93 0.40", "P -4.15 -0.01 3.55 -0.39", "P -4.15 -0.01 7.42 -0.39", "P 2.86 -3.31 2.03 -0.38", "P 2.86 -3.31 5.90 -0.38"]}, "Al core": {"period_ang": 3.87, "in_7.75_ang_of_line": {"rings_of_3_4_5_or_7_atoms": {"5": 2, "7": 6}, "atoms_without_their_four_usual_neighbours": {"Al bonded to 1 Al and 3 P": 4}}, "shortest_and_longest_bonds_ang": {"Al–P": [2.32, 2.48], "Al–Al": [2.62, 2.62]}, "least_and_greatest_bond_angle_deg": [97, 136], "least_and_greatest_Voronoi_volume_percent_over_the_crystal's": [-5.1, 7.6], "electron's_potential_energy_around_it_over_the_far_atoms'_eV": 0.26, "atoms": ["Al 1.04 1.11 5.39 0.18", "Al 1.04 1.11 1.52 0.18", "Al -1.40 1.12 0.56 0.19", "Al -1.40 1.12 4.43 0.19", "P 2.13 0.21 3.51 -0.36", "P 2.13 0.21 7.38 -0.36", "P -2.49 0.22 6.33 -0.37", "P -2.49 0.22 2.45 -0.37", "Al 1.68 -2.10 3.81 0.39", "Al 1.68 -2.10 7.68 0.39", "Al -1.98 -2.07 2.09 0.39", "Al -1.98 -2.07 5.96 0.39", "P -0.70 -2.78 3.99 -0.39", "P -0.70 -2.78 0.12 -0.38", "P 1.41 3.43 1.91 -0.38", "P 1.41 3.43 5.78 -0.38", "P -1.84 3.43 0.13 -0.39", "P -1.84 3.43 4.01 -0.39", "P 2.78 -2.96 5.75 -0.38", "P 2.78 -2.96 1.88 -0.38", "Al 0.35 4.23 3.86 0.39", "Al 0.35 4.23 7.74 0.39", "Al 4.38 0.95 3.70 0.39", "Al 4.38 0.95 7.57 0.39"]}}, "notes_on_the_results": {"doubts": ["In r²SCAN this cell has little or no gap, so its energy and structure may depend on the few k-points along the line, and a hybrid's gap or moments there can be false."]}, "run_times": ["r²SCAN relaxations of a clean dipole's atoms and cell, in the DFT code, 3 runs (288 atoms): 451 to 1,020 s each on 16 vCPUs (AMD EPYC).", "r²SCAN band edges of a clean dipole, in the DFT code, 2 runs (288 atoms): 48 to 67 s each on 16 vCPUs (AMD EPYC).", "r²SCAN band edges of a clean dipole, in the DFT code (288 atoms): 24 s on one H200.", "r²SCAN single point of a clean dipole, with a search for lower electronic states, in the DFT code (288 atoms): 624 s on 16 vCPUs (AMD EPYC).", "HSE06 single point of a clean dipole, with a search for lower electronic states, in the DFT code (288 atoms): 30 s on one H200.", "dielectric-dependent r²SCAN hybrid single point of a clean dipole, with a search for lower electronic states, in the DFT code (288 atoms): 40 s on one H100.", "r²SCAN relaxations of the stacking fault alone, in the DFT code (12 atoms): 33 s on 8 vCPUs (AMD EPYC).", "a search for other forms of the cores, with the learned potential PET-MAD, 2 runs (288 atoms): 419 to 483 s each on 16 vCPUs (AMD EPYC, Intel Xeon).", "r²SCAN single point of the perfect supercell, with a search for lower electronic states, in the DFT code (288 atoms): 145 s on 16 vCPUs (AMD EPYC).", "HSE06 single point of the perfect supercell, with a search for lower electronic states, in the DFT code (288 atoms): 24 s on one H200.", "dielectric-dependent r²SCAN hybrid single point of the perfect supercell, with a search for lower electronic states, in the DFT code (288 atoms): 34 s on one H200."]}